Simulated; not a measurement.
{"material": "R-3m SrSn₂As₂(0001) on P4₂/mbc PdSe(110)", "family": "metals on semiconductors and insulators", "design": {"substrate": "PdSe", "film": "SrSn2As2", "fit": 1}, "method": "One abrupt interface between two stoichiometric slabs in vacuum, at 0 K, with the film strained to the substrate. Indices are on the axes of each space group's standard setting. Each crystal was relaxed beforehand in r²SCAN+rVV10 in VASP. The learned potential PET-MAD ranked its faces and endings, and with D3 chose the arrangement, and but for magnetic metals and some other magnets set the film's thinning and inner displacements and each slab's far face, which DFT holds as they are. r²SCAN+rVV10 in our DFT code (PAW, 480 eV, dipole correction) relaxed up to 6 Å on each side of the interface, and the same atoms of each slab alone, for up to three pairs of endings. The values are those of the pair with the highest work of separation less the cost of its two cuts, which is the potential's less what the bare slabs gain in DFT. That pair's bare substrate is then looked up in a table, made once beforehand, of the slabs that this library's calculations relaxed for the same cut of that face. The lowest in the same cell and on the same k-mesh is taken, unless one on another mesh, or in a smaller cell that tiles this one, is clearly lower. Any with more paired anions is passed over. The table's slab is run as it stands, in this cell and on this k-mesh, and here it's 0.23 J/m² lower than the search's own. So the work of separation, the substrate's bare levels and the dipole are that slab's. The bare film is the search's own, and may not be its lowest. The film is then joined to that slab again, as it is wherever under 0.5 J/m² of work is left. On that build the new cell ends 0.20 J/m² below the first, so it's reported, and its positions from the learned potential are that placing's. The single points of both bare slabs are then that build's too, as are the bulk runs that line the slabs up. HSE06's edges are from an earlier build, and keep the places that they have there against the middle of r²SCAN+rVV10's gap. Band edges are those of the unstrained bulk crystals in HSE06, plus any spin–orbit shift, lined up by the atoms' potentials in each slab's middle, and followed to the interface along any field there. The spin–orbit shifts of PdSe are from r²SCAN in VASP.", "check_against_measurements": {"summary": "The barriers were compared with published measurements on 249 pairs, whatever face was measured and with a pair's two barriers related by its measured gap, and were 0.45 eV off for electrons and 0.53 for holes (root mean square), with the largest misses on wide gaps. Their differences between two substrates under one metal beat predicting none, though for electrons only narrowly without the gaps of over 5 eV, but those between two metals on one substrate didn't: they were 0.44 eV off against 0.38, though 70% of those measured at 0.2 eV or more had the right sign. The works were compared with those of 62 pairs, mostly from liquid drops on ceramics or glass and then raised by 28% (the median by which the solid metals' calculated surface energies exceed their liquids' measured surface tensions), and were 0.76 J/m² too high on average, most of all on nitrides, SiC and diamond, and their differences were worse than predicting none (1.04 against 0.54 J/m²). The dipole is unchecked. Where two metals' barriers were calculated to differ by 0.65 eV or more, the measured difference was typically a third of that, so a ranking of metals is the calculation's, and may not hold in real contacts. The 25 electron barriers that were calculated at 0.6 eV or less, with 1.5 eV or more for holes, were 0.5 eV too low on average. About a fifth of the library was added after this comparison: most of its magnets, ordered alloys and semimetals, every crystal of over 24 atoms, and those with Pr, Nd or a noble gas. Eleven electron barriers with those metals, seven of them Cr's, were then 0.77 eV off, or 0.43 without Cr on BN, which was 2.2 eV too low. Three more were stopped unfinished.", "properties": {"electron barrier": {"bar": "missed, with an error in a change of substrate of 0.63 eV, against a bar of 0.40 and 1.31 for predicting no change", "least_change_taken_as_resolved": "0.65 eV"}, "hole barrier": {"bar": "missed, with an error in a change of substrate of 0.80 eV, against a bar of 0.40 and 1.71 for predicting no change", "least_change_taken_as_resolved": "0.8 eV"}}, "failed": {"a barrier's change between two metals on one substrate": "an error of 0.44 eV, against a bar of 0.40 and 0.38 for predicting no change", "work of separation": "an error in a change of 1.04 J/m², against a bar of 0.45 and 0.54 for predicting no change"}}, "known_limit": "Against measurements of liquid metals on crystals with a gap, this method's works of separation did worse than predicting no change. They are those of ideal, clean faces, and can be many times the measured ones, above all on diamond, SiC and nitrides.", "warnings": ["Only those faces of PdSe that have small cells were tried, so it may have one of lower energy.", "Nothing tests how far the two crystals would react in time, or whether this interface could be grown. Other faces, endings or oxygen contents can give very different values."], "caution": "Some of these results are doubtful; see the notes after them.", "substrate": {"formula": "PdSe", "space_group": "P4_2/mbc", "lattice_lengths_A": [11.649, 11.649, 7.026], "face": "(110)", "cells_in_the_ending": 1, "outer_planes_before_relaxing": "Se₄, Pd₂ at 1.3 Å, Pd₂ at 1.6 Å, Pd₂ at 2.0 Å", "on_the_relaxed_bare_face": "each element's outermost atom lies at a depth of 0.0 Å for Se and 1.3 Å for Pd", "hse06_gap_eV": 0.89, "r2scan_rvv10_gap_without_spin_orbit_coupling_eV": 0.36, "spin_orbit_coupling_included": true, "bare_ionisation_energy_eV": 6.23, "bare_electron_affinity_eV": 5.34}, "film": {"formula": "SrSn2As2", "space_group": "R-3m", "lattice_lengths_A": [4.23, 4.23, 26.685], "face": "(0001)", "cells_in_the_ending": 1, "outer_planes_before_relaxing": "Sn, As at 1.4 Å", "on_the_relaxed_bare_face": "each element's outermost atom lies at a depth of 0.0 Å for Sn, 1.4 Å for As and 3.5 Å for Sr", "note": "The lattice lengths are the unstrained crystal's, and the bare levels the strained film's.", "bare_work_function_eV": 3.62}, "fit": "8 cells of SrSn₂As₂(0001) on 1 of PdSe(110), with [10-10] along [001], in 115.7 Å² and 224 atoms; the film is strained by −2.6% and −4.1% in the plane and +3.9% along its normal", "values": {"electron_barrier_eV": 0.1, "hole_barrier_eV": 0.79, "work_of_separation_J_per_m2": 0.41, "shortest_distance_across_A": 2.88, "interface_dipole_eV": -1.82}, "standard_errors": {"electron_barrier_eV": 0.21, "hole_barrier_eV": 0.21, "interface_dipole_eV": 0.21}, "definitions": {"electron_barrier_eV": "The substrate's conduction edge less the Fermi level.", "hole_barrier_eV": "The Fermi level less the substrate's valence edge.", "work_of_separation_J_per_m2": "The energy to part the interface into two relaxed slabs, with the film still strained.", "shortest_distance_across_A": "The shortest distance between an atom of the substrate and one of the film.", "interface_dipole_eV": "How far joining raises the film's levels against the substrate's, from where a common vacuum level puts them.", "standard_errors": "Rough allowances for tied endings, a field in a slab, charge in r²SCAN's bands or a semimetal's gap on the k-mesh. They aren't statistical, and leave out the method's own error."}, "search": ["the learned potential PET-MAD, with D3's dispersion, relaxed 32 placings, and has a work of separation of 0.46 J/m² for the first joined cell, against its own bare slabs", "PdSe ends, before relaxing and in one cell of its face, in Se₄, Pd₂ at 1.3 Å, Pd₂ at 1.6 Å, Pd₂ at 2.0 Å", "SrSn₂As₂ ends, before relaxing and in one cell of its face, in Sn, As at 1.4 Å"], "other_endings": [], "bonding": "shortest distance across 2.88 Å (Sn–Se, the film's atom first); contacts within 1.17 times their covalent radii and 0.7 Å of both atoms' shortest: Sn–Se 2.6 per nm² at 2.88–3.01 Å", "structure": {"cell_A": [[7.026, 0.0, 0.0], [0.0, 16.474, 0.0], [0.0, 0.0, 57.6]], "symbols": "Se Se Se Se Pd Pd Pd Pd Pd Pd Pd Pd Se Se Se Se Se Se Pd Pd Pd Pd Pd Pd Se Se Se Se Pd Pd Se Se Se Se Se Se Pd Pd Pd Pd Pd Pd Pd Pd Se Se Se Se Se Se Se Se Pd Pd Pd Pd Pd Pd Pd Pd Se Se Se Se Se Se Pd Pd Pd Pd Pd Pd Se Se Se Se Pd Pd Se Se Se Se Se Se Pd Pd Pd Pd Pd Pd Pd Pd Se Se Se Se Se Se Se Se Pd Pd Pd Pd Pd Pd Pd Pd Se Se Se Se Se Se Pd Pd Pd Pd Pd Pd Se Se Se Se Pd Pd Se Se Se Se Se Se Pd Pd Pd Pd Pd Pd Pd Pd Se Se Se Se Sn As Sr As Sn Sn As Sr As Sn Sn As Sr As Sn Sn As Sr As Sn Sn As Sr As Sn Sn As Sr As Sn Sn As Sr As Sn Sn As Sr As Sn Sn As Sr As Sn Sn As Sr As Sn Sn As Sr As Sn Sn As Sr As Sn Sn As Sr As Sn Sn As Sr As Sn Sn As Sr As Sn Sn As Sr As Sn", "substrate_atoms": 144, "positions_from_the_learned_potential_A": [[5.35, 5.36, 6.65], [1.64, 5.36, 6.65], [1.83, 2.92, 6.63], [5.17, 2.92, 6.63], [3.49, 6.33, 7.98], [7.01, 1.94, 7.95], [3.5, 3.44, 8.36], [7.01, 4.82, 8.38], [7.0, 9.51, 9.62], [3.51, 15.45, 9.83], [1.29, 12.09, 9.73], [5.65, 12.08, 9.7], [1.89, 7.66, 9.49], [5.1, 7.66, 9.49], [1.6, 0.62, 9.51], [5.42, 0.61, 9.51], [5.25, 4.12, 9.89], [1.75, 4.12, 9.89], [0.0, 15.51, 10.47], [3.5, 9.2, 10.49], [1.77, 6.02, 11.38], [5.26, 2.23, 11.39], [1.75, 2.23, 11.39], [5.24, 6.02, 11.38], [1.79, 10.62, 11.46], [5.24, 14.0, 11.17], [1.79, 14.01, 11.17], [5.23, 10.61, 11.45], [7.02, 9.28, 12.33], [3.51, 15.28, 12.49], [1.76, 4.12, 12.97], [5.27, 4.12, 12.97], [5.09, 0.55, 13.13], [1.93, 0.55, 13.13], [5.44, 7.68, 13.13], [1.58, 7.68, 13.13], [5.27, 12.36, 13.24], [1.76, 12.36, 13.24], [0.0, 15.78, 14.05], [3.51, 8.94, 14.05], [3.51, 4.85, 14.46], [0.0, 3.38, 14.46], [3.51, 1.44, 14.8], [0.0, 6.8, 14.8], [5.44, 14.11, 14.94], [1.58, 14.11, 14.94], [1.93, 10.6, 14.94], [5.09, 10.6, 14.94], [1.58, 2.36, 16.05], [5.44, 2.36, 16.05], [5.09, 5.87, 16.05], [1.93, 5.87, 16.05], [3.51, 15.03, 16.19], [0.0, 9.68, 16.19], [3.51, 11.62, 16.53], [0.0, 13.09, 16.53], [0.0, 0.7, 16.94], [3.51, 7.54, 16.94], [1.76, 4.12, 17.76], [5.27, 4.12, 17.76], [1.93, 15.92, 17.86], [5.09, 15.92, 17.86], [1.58, 8.79, 17.86], [5.44, 8.79, 17.86], [5.27, 12.36, 18.02], [1.76, 12.36, 18.02], [0.0, 7.2, 18.88], [3.51, 1.04, 18.88], [1.76, 14.21, 19.61], [5.27, 10.5, 19.61], [1.76, 10.5, 19.61], [5.27, 14.21, 19.61], [1.76, 2.53, 19.61], [5.27, 5.71, 19.61], [1.76, 5.71, 19.61], [5.27, 2.53, 19.61], [0.0, 1.04, 20.35], [3.51, 7.2, 20.35], [1.76, 12.36, 21.2], [5.27, 12.36, 21.2], [5.09, 8.79, 21.37], [1.93, 8.79, 21.37], [5.44, 15.92, 21.37], [1.58, 15.92, 21.37], [5.27, 4.12, 21.47], [1.76, 4.12, 21.47], [0.0, 7.54, 22.29], [3.51, 0.7, 22.29], [3.51, 13.09, 22.7], [0.0, 11.62, 22.7], [3.51, 9.68, 23.03], [0.0, 15.03, 23.03], [5.44, 5.87, 23.18], [1.58, 5.87, 23.18], [1.93, 2.36, 23.18], [5.09, 2.36, 23.18], [1.58, 10.6, 24.29], [5.44, 10.6, 24.29], [5.09, 14.11, 24.29], [1.93, 14.11, 24.29], [3.51, 6.8, 24.43], [0.0, 1.44, 24.43], [3.51, 3.38, 24.77], [0.0, 4.85, 24.77], [0.0, 8.94, 25.17], [3.51, 15.78, 25.17], [1.76, 12.36, 25.99], [5.27, 12.36, 25.99], [1.93, 7.68, 26.1], [5.09, 7.68, 26.1], [1.58, 0.55, 26.1], [5.44, 0.55, 26.1], [5.27, 4.12, 26.26], [1.76, 4.12, 26.26], [7.03, 15.54, 27.11], [3.51, 9.17, 27.11], [1.77, 5.99, 27.85], [5.29, 2.25, 27.85], [1.74, 2.25, 27.85], [5.26, 5.99, 27.85], [1.8, 10.73, 27.88], [5.32, 13.98, 27.89], [1.71, 13.98, 27.89], [5.22, 10.73, 27.89], [7.02, 9.38, 28.85], [3.52, 15.33, 28.85], [1.76, 4.12, 29.44], [5.27, 4.12, 29.44], [5.14, 0.54, 29.62], [1.9, 0.55, 29.62], [5.4, 7.69, 29.62], [1.62, 7.69, 29.62], [0.01, 12.38, 28.58], [3.51, 12.34, 28.58], [0.01, 0.92, 31.17], [3.51, 7.32, 31.17], [3.52, 4.58, 31.09], [0.01, 3.66, 31.09], [3.52, 1.68, 31.09], [0.0, 6.56, 31.09], [1.58, 2.26, 32.46], [5.46, 2.26, 32.47], [5.09, 5.97, 32.46], [1.94, 5.97, 32.46], [3.35, 16.38, 50.97], [5.7, 16.38, 49.53], [4.54, 14.33, 47.54], [3.38, 16.39, 45.5], [2.22, 14.33, 44.09], [4.56, 14.33, 41.74], [3.39, 16.39, 40.34], [5.74, 16.39, 38.32], [4.59, 14.33, 36.29], [3.42, 16.39, 34.86], [3.35, 12.27, 50.97], [5.7, 12.26, 49.53], [4.54, 10.21, 47.54], [3.38, 12.27, 45.5], [2.22, 10.21, 44.09], [4.56, 10.21, 41.74], [3.39, 12.27, 40.34], [5.74, 12.27, 38.32], [4.59, 10.21, 36.29], [3.42, 12.27, 34.86], [6.87, 14.33, 50.97], [2.19, 14.32, 49.53], [1.03, 12.27, 47.54], [6.9, 14.33, 45.5], [5.73, 12.27, 44.09], [1.05, 12.27, 41.74], [6.9, 14.33, 40.34], [2.23, 14.33, 38.32], [1.07, 12.27, 36.29], [6.93, 14.33, 34.86], [3.35, 8.15, 50.97], [5.7, 8.15, 49.53], [4.54, 6.09, 47.54], [3.38, 8.15, 45.5], [2.22, 6.09, 44.09], [4.56, 6.09, 41.74], [3.39, 8.15, 40.34], [5.74, 8.15, 38.32], [4.59, 6.09, 36.29], [3.42, 8.15, 34.86], [6.87, 10.21, 50.97], [2.19, 10.21, 49.53], [1.03, 8.15, 47.54], [6.9, 10.21, 45.5], [5.73, 8.15, 44.09], [1.05, 8.15, 41.74], [6.9, 10.21, 40.34], [2.23, 10.21, 38.32], [1.07, 8.15, 36.29], [6.93, 10.21, 34.86], [3.35, 4.03, 50.97], [5.7, 4.03, 49.53], [4.54, 1.97, 47.54], [3.38, 4.03, 45.5], [2.22, 1.97, 44.09], [4.56, 1.97, 41.74], [3.39, 4.03, 40.34], [5.74, 4.03, 38.32], [4.59, 1.97, 36.29], [3.42, 4.03, 34.86], [6.87, 6.09, 50.97], [2.19, 6.09, 49.53], [1.03, 4.03, 47.54], [6.9, 6.09, 45.5], [5.73, 4.03, 44.09], [1.05, 4.03, 41.74], [6.9, 6.09, 40.34], [2.23, 6.09, 38.32], [1.07, 4.03, 36.29], [6.93, 6.09, 34.86], [6.87, 1.97, 50.97], [2.19, 1.97, 49.53], [1.03, 16.39, 47.54], [6.9, 1.97, 45.5], [5.73, 16.39, 44.09], [1.05, 16.39, 41.74], [6.9, 1.97, 40.34], [2.23, 1.97, 38.32], [1.07, 16.39, 36.29], [6.93, 1.97, 34.86]], "relaxed_positions_A": [[5.35, 5.36, 6.65], [1.64, 5.36, 6.65], [1.83, 2.92, 6.63], [5.17, 2.92, 6.63], [3.49, 6.33, 7.98], [7.01, 1.94, 7.95], [3.5, 3.44, 8.36], [7.01, 4.82, 8.38], [7.0, 9.51, 9.62], [3.51, 15.45, 9.83], [1.29, 12.09, 9.73], [5.65, 12.08, 9.7], [1.89, 7.66, 9.49], [5.1, 7.66, 9.49], [1.6, 0.62, 9.51], [5.42, 0.61, 9.51], [5.25, 4.12, 9.89], [1.75, 4.12, 9.89], [0.0, 15.51, 10.47], [3.5, 9.2, 10.49], [1.77, 6.02, 11.38], [5.26, 2.23, 11.39], [1.75, 2.23, 11.39], [5.24, 6.02, 11.38], [1.79, 10.62, 11.46], [5.24, 14.0, 11.17], [1.79, 14.01, 11.17], [5.23, 10.61, 11.45], [7.02, 9.28, 12.33], [3.51, 15.28, 12.49], [1.76, 4.12, 12.97], [5.27, 4.12, 12.97], [5.09, 0.55, 13.13], [1.93, 0.55, 13.13], [5.44, 7.68, 13.13], [1.58, 7.68, 13.13], [5.27, 12.36, 13.24], [1.76, 12.36, 13.24], [0.0, 15.78, 14.05], [3.51, 8.94, 14.05], [3.51, 4.85, 14.46], [0.0, 3.38, 14.46], [3.51, 1.44, 14.8], [0.0, 6.8, 14.8], [5.44, 14.11, 14.94], [1.58, 14.11, 14.94], [1.93, 10.6, 14.94], [5.09, 10.6, 14.94], [1.58, 2.36, 16.05], [5.44, 2.36, 16.05], [5.09, 5.87, 16.05], [1.93, 5.87, 16.05], [3.51, 15.03, 16.19], [0.0, 9.68, 16.19], [3.51, 11.62, 16.53], [0.0, 13.09, 16.53], [0.0, 0.7, 16.94], [3.51, 7.54, 16.94], [1.76, 4.12, 17.76], [5.27, 4.12, 17.76], [1.93, 15.92, 17.86], [5.09, 15.92, 17.86], [1.58, 8.79, 17.86], [5.44, 8.79, 17.86], [5.27, 12.36, 18.02], [1.76, 12.36, 18.02], [0.0, 7.2, 18.88], [3.51, 1.04, 18.88], [1.76, 14.21, 19.61], [5.27, 10.5, 19.61], [1.76, 10.5, 19.61], [5.27, 14.21, 19.61], [1.76, 2.53, 19.61], [5.27, 5.71, 19.61], [1.76, 5.71, 19.61], [5.27, 2.53, 19.61], [0.0, 1.04, 20.35], [3.51, 7.2, 20.35], [1.76, 12.36, 21.2], [5.27, 12.36, 21.2], [5.09, 8.79, 21.37], [1.93, 8.79, 21.37], [5.44, 15.92, 21.37], [1.58, 15.92, 21.37], [5.27, 4.12, 21.47], [1.76, 4.12, 21.47], [0.0, 7.54, 22.29], [3.51, 0.7, 22.29], [3.51, 13.09, 22.7], [0.0, 11.62, 22.7], [3.51, 9.68, 23.03], [0.0, 15.03, 23.03], [5.44, 5.87, 23.18], [1.58, 5.87, 23.18], [1.93, 2.36, 23.18], [5.09, 2.36, 23.18], [1.58, 10.6, 24.29], [5.44, 10.6, 24.29], [5.09, 14.11, 24.29], [1.93, 14.11, 24.29], [3.51, 6.8, 24.43], [0.0, 1.44, 24.43], [3.51, 3.38, 24.77], [0.0, 4.85, 24.77], [0.0, 8.94, 25.17], [3.51, 15.78, 25.17], [1.76, 12.36, 25.99], [5.27, 12.36, 25.99], [1.93, 7.68, 26.1], [5.09, 7.68, 26.1], [1.58, 0.55, 26.1], [5.44, 0.55, 26.1], [5.27, 4.12, 26.26], [1.76, 4.12, 26.26], [7.03, 15.54, 27.11], [3.52, 9.17, 27.11], [1.78, 5.99, 27.86], [5.3, 2.25, 27.86], [1.73, 2.25, 27.86], [5.27, 5.99, 27.86], [1.82, 10.74, 27.88], [5.33, 13.97, 27.89], [1.7, 13.98, 27.89], [5.21, 10.74, 27.89], [7.03, 9.41, 28.83], [3.52, 15.31, 28.85], [1.77, 4.11, 29.46], [5.31, 4.11, 29.45], [5.16, 0.53, 29.62], [1.88, 0.52, 29.62], [5.42, 7.72, 29.61], [1.67, 7.73, 29.6], [0.01, 12.37, 28.61], [3.51, 12.35, 28.6], [0.01, 0.86, 31.24], [3.54, 7.41, 31.19], [3.54, 4.64, 31.05], [0.02, 3.6, 31.09], [3.52, 1.53, 31.13], [0.04, 6.7, 31.08], [1.63, 2.21, 32.52], [5.42, 2.25, 32.47], [5.16, 6.01, 32.42], [1.94, 6.02, 32.48], [3.32, 16.39, 50.97], [5.67, 16.39, 49.53], [4.51, 14.33, 47.54], [3.35, 16.39, 45.5], [2.19, 14.33, 44.09], [4.53, 14.33, 41.75], [3.36, 16.39, 40.34], [5.72, 16.37, 38.28], [4.57, 14.34, 36.27], [3.42, 16.43, 34.79], [3.32, 12.27, 50.97], [5.67, 12.27, 49.53], [4.51, 10.21, 47.54], [3.35, 12.28, 45.5], [2.19, 10.22, 44.09], [4.53, 10.22, 41.75], [3.36, 12.28, 40.34], [5.74, 12.28, 38.25], [4.58, 10.24, 36.32], [3.43, 12.26, 34.85], [6.84, 14.33, 50.97], [2.16, 14.33, 49.53], [1.0, 12.27, 47.54], [6.87, 14.33, 45.5], [5.7, 12.28, 44.09], [1.02, 12.28, 41.75], [6.87, 14.33, 40.34], [2.22, 14.32, 38.25], [1.06, 12.28, 36.26], [6.91, 14.33, 34.8], [3.32, 8.15, 50.97], [5.67, 8.15, 49.53], [4.51, 6.1, 47.54], [3.35, 8.16, 45.5], [2.19, 6.1, 44.09], [4.53, 6.1, 41.75], [3.36, 8.16, 40.34], [5.71, 8.16, 38.25], [4.51, 6.11, 36.29], [3.4, 8.14, 34.75], [6.84, 10.21, 50.97], [2.16, 10.21, 49.53], [1.0, 8.16, 47.54], [6.87, 10.22, 45.5], [5.7, 8.16, 44.09], [1.02, 8.16, 41.75], [6.87, 10.22, 40.34], [2.21, 10.22, 38.24], [1.05, 8.16, 36.27], [6.9, 10.2, 34.84], [3.32, 4.04, 50.97], [5.67, 4.03, 49.53], [4.51, 1.98, 47.54], [3.35, 4.04, 45.5], [2.19, 1.98, 44.09], [4.53, 1.98, 41.75], [3.36, 4.04, 40.34], [5.69, 4.05, 38.26], [4.54, 1.95, 36.34], [3.38, 4.02, 34.8], [6.84, 6.1, 50.97], [2.16, 6.09, 49.53], [1.0, 4.04, 47.54], [6.87, 6.1, 45.5], [5.7, 4.04, 44.09], [1.02, 4.04, 41.75], [6.87, 6.1, 40.34], [2.19, 6.12, 38.28], [1.07, 4.03, 36.33], [6.91, 6.07, 34.87], [6.84, 1.98, 50.97], [2.16, 1.98, 49.53], [1.0, 16.39, 47.54], [6.87, 1.98, 45.5], [5.7, 16.39, 44.09], [1.02, 16.39, 41.75], [6.87, 1.98, 40.34], [2.2, 1.96, 38.3], [1.06, 16.38, 36.25], [6.91, 2.0, 34.93]], "largest_force_eV_per_A": 0.034}, "notes_on_the_results": {"warnings": ["Alone, the slab of PdSe has states deep in its gap, as a face that isn't fully reconstructed does. Its bare levels, the dipole and the work may therefore be far from a real surface's, and so may the line-up where the crystals hardly bond.", "The Fermi level has reached r²SCAN's own conduction band, whose carriers hold it back, so the barriers are less sure. The edges are read just behind the relaxed atoms.", "SrSn₂As₂ has few states at its Fermi level, which its faces, strain or doping can therefore move, and it's calculated without spin–orbit coupling. On this k-mesh its slab shows a gap of 0.42 eV, within which that level is unsure, and the standard errors allow half of it.", "The joined cell has rearranged, moving an atom of Pd in PdSe by 2.1 Å, and another search could end elsewhere.", "Alone, the slab of PdSe has rearranged, moving an atom of Pd by 2.1 Å, much as in the joined cell. Its bare levels are that slab's, and the work is measured against it.", "The comparison with measurements had each search's own bare slabs and joined cell, so it doesn't test a work that is found this way."]}, "run_times": ["structure search with the learned potential PET-MAD and D3 (224 atoms): 275 s on 16 vCPUs (AMD EPYC).", "r²SCAN+rVV10 potentials and edges of a bulk crystal in our DFT code (48 atoms): 15 s on 16 vCPUs (AMD EPYC).", "HSE06 band edges of a bulk crystal in our DFT code (48 atoms): 32 s on 60 vCPUs (AMD EPYC).", "r²SCAN+rVV10 relaxation of a slab in our DFT code, 3 runs (80 to 224 atoms): 121 to 2,315 s each on 16 vCPUs (Intel Xeon).", "r²SCAN+rVV10 single point of a slab in our DFT code (224 atoms): 674 s on 60 vCPUs (Intel Xeon).", "r²SCAN+rVV10 single point of a slab in our DFT code, 2 runs (80 to 144 atoms): 148 to 427 s each on 16 vCPUs (AMD EPYC, Intel Xeon).", "r²SCAN+rVV10 single point of the table's slab in our DFT code (144 atoms): 405 s on 16 vCPUs (AMD EPYC).", "r²SCAN+rVV10 single point of a slab in our DFT code, 2 runs (224 atoms): 787 to 874 s each on 32 vCPUs (Intel Xeon).", "r²SCAN+rVV10 single point of a slab in our DFT code, 2 runs (80 to 144 atoms): 104 to 328 s each on 16 vCPUs (AMD EPYC, Intel Xeon).", "potentials and band edges of a bulk crystal in our DFT code, in r²SCAN+rVV10 (48 atoms): 15 s on 16 vCPUs (Intel Xeon).", "search of a film's placings with the learned potential PET-MAD and D3 (224 atoms): 138 s on 16 vCPUs (Intel Xeon).", "r²SCAN+rVV10 relaxation of a slab in our DFT code (224 atoms): 791 s on 32 vCPUs (AMD EPYC).", "HSE06 band edges of PdSe, at listed points and over the zone, in our DFT code (48 atoms): 74 s on 16 vCPUs (AMD EPYC)."]}